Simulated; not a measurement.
{"property": "energy of slip along a plane", "host": "CoSi2", "host_structure": "fluorite-type", "slip": "slip by [1 0 0] on (0 0 1)", "series": ["The slip by [1 0 0] on (0 0 1) in fluorite-type crystals", "Slip in fluorite-type CoSi2"], "definition": "It's the generalised stacking-fault energy: the excess over the perfect crystal, for each unit of area, as the crystal above a plane slips on that below. Its highest value is the unstable fault energy, and isn't a dislocation's Peierls barrier. On the straight path the atoms and the cell relax only along the normal. Its second half mirrors its first. On the free path they also relax sideways, at right angles to the vector. No atom relaxes along the vector, and the plane keeps its smallest cell, so a lower route may exist. Where the plane has unlike gaps between its layers of atoms, the curve is for one of them, which the structure shows.", "method": "r²SCAN, with plane waves and PAW, in a leaning periodic cell of 24 atoms with no vacuum, and one slip plane in its 21 Å. The learned potential PET-MAD mapped 187 shifts, up to 1.9 Å to either side of the straight path. Its lowest route gave the free path's starts. The plane waves faded out smoothly about a cutoff of 510 eV, with Gaussian smearing of 0.2 eV, and energies are taken to zero width. It was relaxed on 9×9×2 k-points, and its energy is on 15×15×2. The DFT code's search for lower electronic states ran on each final structure, and included magnetic ones. PBEsol, RPBE and LDA repeated the highest points as single points on r²SCAN's structures, at 390, 390 and 390 eV. The structures were scaled by 0.999 for PBEsol, 1.014 for RPBE and 0.992 for LDA, which brings the pure host to that functional's own volume. There is no spin–orbit coupling, and no vibration or temperature. Neighbours are listed out to 2.81 Å, or to 1.22 times the nearest one's distance if that is more.", "known_errors": "The energy of slip hasn't been checked against measurements. Cells half as long again moved six curves' tops by 0.3% on average. A search on a wider grid, with about four times the points, found no lower unbroken path for any of 20 curves drawn at random.", "geometry_r2SCAN": {"vector_in_the_printed_cells_ang": [3.759, 3.759, 0.0], "its_length_ang": 5.316, "gap_between_the_atomic_planes_ang": 1.329}, "straight_path": {"highest_energy_mJ_per_m2": {"r2SCAN": 2098, "PBEsol": 2000, "RPBE": 1750, "LDA": 2066}, "agreement": "The methods agree on the sign. They span 348, or 18% of their mean size.", "its_share_of_the_vector": 0.27, "steepest_slope_r2SCAN_GPa": 23.72, "curve_r2SCAN": {"share_of_the_vector": [0.062, 0.125, 0.188, 0.25, 0.27, 0.312, 0.375, 0.438, 0.5], "energy_mJ_per_m2": [440, 1202, 1763, 2078, 2098, 2013, 1655, 1041, 665], "restoring_stress_GPa": [22.48, 20.52, 13.45, 4.12, -0.03, -6.54, -15.29, -19.14, 0.0], "expansion_along_the_normal_ang": [0.06, 0.22, 0.34, 0.38, 0.36, 0.29, 0.16, 0.04, 0.0], "shortest_distance_across_the_plane_ang": ["Co–Si 2.19", "Co–Si 2.19", "Co–Si 2.22", "Co–Si 2.23", "Co–Si 2.22", "Co–Si 2.20", "Co–Si 2.16", "Co–Si 2.16", "Co–Si 2.28"]}, "at_the_highest_point_r2SCAN": {"on_the_coarser_mesh_mJ_per_m2": 2074, "nearest_inequivalent_atoms": [{"element": "Co", "height_ang": -3.5, "neighbours_ang": "4 Si at 2.295, 4 Si at 2.304", "bader_charge_e": -1.18}, {"element": "Si", "height_ang": -2.19, "neighbours_ang": "2 Co at 2.284, 2 Co at 2.295, 1 Si at 2.651, 4 Si at 2.658", "bader_charge_e": 0.65}, {"element": "Co", "height_ang": -0.89, "neighbours_ang": "2 Si at 2.222, 4 Si at 2.284", "bader_charge_e": -0.92}, {"element": "Si", "height_ang": 0.89, "neighbours_ang": "1 Co at 2.222, 2 Co at 2.243, 1 Si at 2.623, 4 Si at 2.658", "bader_charge_e": 0.42}, {"element": "Co", "height_ang": 2.11, "neighbours_ang": "4 Si at 2.243, 4 Si at 2.343", "bader_charge_e": -1.19}, {"element": "Si", "height_ang": 3.51, "neighbours_ang": "2 Co at 2.282, 2 Co at 2.343, 1 Si at 2.623, 1 Si at 2.649, 4 Si at 2.658", "bader_charge_e": 0.6}], "cell_ang": [[3.759, 0.0, 0.0], [0.0, 3.759, 0.0], [1.015, 1.015, 21.624]], "atoms_ang": ["Si 3.759 1.879 0.645", "Si 1.879 3.759 0.645", "Co 1.879 1.879 1.973", "Si 1.879 3.759 3.299", "Si 3.759 1.879 3.299", "Co 3.759 3.759 4.630", "Si 3.759 1.879 5.955", "Si 1.879 3.759 5.955", "Co 1.879 1.879 7.289", "Si 1.879 3.759 8.606", "Si 3.759 1.879 8.606", "Co 3.759 3.759 9.904", "Si 1.015 2.894 11.682", "Si 2.894 1.015 11.682", "Co 2.894 2.894 12.907", "Si 2.894 1.015 14.305", "Si 1.015 2.894 14.305", "Co 1.015 1.015 15.600", "Si 1.015 2.894 16.954", "Si 2.894 1.015 16.954", "Co 2.894 2.894 18.281", "Si 2.894 1.015 19.611", "Si 1.015 2.894 19.611", "Co 1.015 1.015 20.940"]}}, "free_path": {"highest_energy_mJ_per_m2": {"r2SCAN": 2030, "PBEsol": 1921, "RPBE": 1680, "LDA": 1987}, "agreement": "The methods agree on the sign. They span 350, or 18% of their mean size.", "its_share_of_the_vector": 0.25, "curve_r2SCAN": {"share_of_the_vector": [0.062, 0.125, 0.188, 0.25, 0.312, 0.375, 0.438, 0.5, 0.562, 0.625, 0.688, 0.75, 0.812, 0.875, 0.938], "energy_mJ_per_m2": [380, 1133, 1726, 2030, 1916, 1499, 924, 663, 924, 1499, 1916, 2030, 1726, 1133, 380], "restoring_stress_GPa": [20.43, 21.66, 13.99, 2.7, -8.1, -16.9, -14.7, 0.03, 14.7, 16.91, 8.1, -2.7, -13.95, -21.64, -20.45], "expansion_along_the_normal_ang": [0.03, 0.14, 0.28, 0.31, 0.22, 0.09, 0.01, 0.0, 0.01, 0.09, 0.22, 0.31, 0.28, 0.14, 0.03], "move_to_the_side_ang": [0.0, 0.0, 0.0, 0.0, 0.0, 0.0, 0.0, 0.0, 0.0, 0.0, 0.0, 0.0, 0.0, 0.0, 0.0], "shortest_distance_across_the_plane_ang": ["Co–Si 2.20", "Co–Si 2.18", "Co–Si 2.21", "Co–Si 2.21", "Co–Si 2.19", "Co–Si 2.16", "Co–Si 2.18", "Co–Si 2.28", "Co–Si 2.18", "Co–Si 2.16", "Co–Si 2.19", "Co–Si 2.21", "Co–Si 2.21", "Co–Si 2.18", "Co–Si 2.20"]}, "at_the_highest_point_r2SCAN": {"on_the_coarser_mesh_mJ_per_m2": 2005, "nearest_inequivalent_atoms": [{"element": "Co", "height_ang": -3.48, "neighbours_ang": "2 Si at 2.291, 2 Si at 2.297, 4 Si at 2.305", "bader_charge_e": -1.18}, {"element": "Si", "height_ang": -2.17, "neighbours_ang": "2 Co at 2.289, 2 Co at 2.295, 2 Si at 2.648, 2 Si at 2.658, 1 Si at 2.669", "bader_charge_e": 0.64}, {"element": "Co", "height_ang": -0.86, "neighbours_ang": "2 Si at 2.214, 2 Si at 2.287, 2 Si at 2.293", "bader_charge_e": -0.94}, {"element": "Si", "height_ang": 0.86, "neighbours_ang": "1 Co at 2.205, 1 Co at 2.214, 1 Co at 2.291, 1 Si at 2.512, 1 Si at 2.626, 2 Si at 2.662, 1 Si at 2.804", "bader_charge_e": 0.43}, {"element": "Co", "height_ang": 2.09, "neighbours_ang": "2 Si at 2.205, 2 Si at 2.291, 2 Si at 2.333, 2 Si at 2.346", "bader_charge_e": -1.18}, {"element": "Si", "height_ang": 3.48, "neighbours_ang": "1 Co at 2.277, 1 Co at 2.290, 1 Co at 2.333, 1 Co at 2.346, 1 Si at 2.626, 1 Si at 2.635, 1 Si at 2.651, 2 Si at 2.658, 1 Si at 2.680", "bader_charge_e": 0.6}], "cell_ang": [[3.759, 0.0, 0.0], [0.0, 3.759, 0.0], [0.94, 0.94, 21.572]], "atoms_ang": ["Si 3.760 1.878 0.677", "Si 1.881 3.757 0.677", "Co 1.881 1.878 2.005", "Si 1.881 3.757 3.332", "Si 3.760 1.878 3.332", "Co 3.760 3.757 4.662", "Si 3.760 1.878 5.988", "Si 1.881 3.757 5.988", "Co 1.881 1.878 7.323", "Si 1.877 3.761 8.638", "Si 3.764 1.874 8.638", "Co 3.760 3.757 9.946", "Si 0.993 2.766 11.660", "Si 2.769 0.990 11.660", "Co 2.821 2.818 12.892", "Si 2.829 0.930 14.284", "Si 0.933 2.826 14.284", "Co 0.941 0.938 15.582", "Si 0.940 2.818 16.935", "Si 2.821 0.937 16.935", "Co 2.821 2.818 18.261", "Si 2.821 0.938 19.592", "Si 0.941 2.818 19.592", "Co 0.941 0.938 20.921"]}}, "perfect_crystal_r2SCAN": {"space_group": "Fm-3m (225)", "unstrained_cell_to_which_the_indices_refer": {"a_ang": 5.316, "b_ang": 5.316, "c_ang": 5.316, "alpha": 90.0, "beta": 90.0, "gamma": 90.0}, "bulk_modulus_at_fixed_shape_and_sites_GPa": 197, "atoms": [{"element": "Si", "neighbours_ang": "4 Co at 2.302, 6 Si at 2.658", "bader_charge_e": 0.58}, {"element": "Co", "neighbours_ang": "8 Si at 2.302", "bader_charge_e": -1.16}]}, "run_times": ["r²SCAN relaxation of the perfect crystal, in the DFT code (3 atoms): 17 s on 8 vCPUs (AMD EPYC).", "a search of paths of slip on the learned potential PET-MAD (15 atoms): 34 s on 16 vCPUs (Intel Xeon).", "r²SCAN single points of the perfect crystal, in the DFT code (24 atoms): 68 s on 8 vCPUs (AMD EPYC).", "r²SCAN relaxations and single points along a slip, in the DFT code, 4 runs (24 atoms): 126 to 3,496 s each on 16 vCPUs (AMD EPYC).", "PBEsol search for the perfect crystal's volume, in the DFT code (3 atoms): 5 s on 8 vCPUs (AMD EPYC).", "PBEsol single points on r²SCAN's structures, in the DFT code (24 atoms): 131 s on 16 vCPUs (AMD EPYC).", "RPBE search for the perfect crystal's volume, in the DFT code (3 atoms): 7 s on 8 vCPUs (AMD EPYC).", "RPBE single points on r²SCAN's structures, in the DFT code (24 atoms): 119 s on 16 vCPUs (AMD EPYC).", "LDA search for the perfect crystal's volume, in the DFT code (3 atoms): 8 s on 8 vCPUs (AMD EPYC).", "LDA single points on r²SCAN's structures, in the DFT code (24 atoms): 111 s on 16 vCPUs (AMD EPYC)."]}